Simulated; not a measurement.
{"film": "amorphous In–Zn oxide (In:Zn = 1:3)", "defect": "an added O₂ molecule", "series": "O₂ molecules in amorphous In–Zn oxide (In:Zn = 1:3), from site to site", "method": "Plane-wave PAW DFT in our DFT code, at the one k-point (¼, ¼, ¼) and at the film's own fixed lattice. r²SCAN found the structures, with the middle of a smooth cutoff at 330 eV in the searches and then at 540 eV. HSE06, DD-PBE0 and HISS are single points at those structures, at 510 eV. DD-PBE0 has 1/ε∞ = 0.252 of exact exchange, by the film's calculated ε∞, and HISS is a double range-separated hybrid. An even number of electrons was relaxed without spin, and then tested for a lower magnetic state in r²SCAN, but not in the hybrids. \"HSE06, relaxed\" is no single point, but has each structure converged again in HSE06. At each charge DFT relaxed starting structures about the site. Where a first round of those gave a form of the wanted sort, with an even number of electrons, a learned potential proposed more. The lowest form of that sort was taken, which needn't be the lowest in the cell. Where hops were searched, it then settled, step by step, into any lower minimum that it reaches with its charge kept, either over less than 0.2 eV or, if that minimum is no hop away, by a way no higher than its lowest hop. The film wasn't annealed about it. The two added O stay bonded: as a molecule at 0, a superoxide at −1 and a peroxide at −2. Unlike other even forms, the molecule was relaxed with spin, as a triplet, and has to keep at least 1.4 of its spin of 2 on its own atoms. Two separate added O may lie lower, and so may the charge −4, as two oxide ions. The first starts lay within about 3.5 Å of the chosen O, and were followed wherever they relaxed to. No dispersion correction was added, which would lower a molecule's energy in the film. Its turning and rattling are treated as harmonic vibrations, which is crude in a wide void. A hop moves the defect by over 1.5 Å, or changes which anions are bonded to each other. It keeps its charge all the way, and in r²SCAN has a barrier back of at least 0.15 eV. Ways on which the charge leaves for a band weren't aimed at, and don't count. A hop may only cross the void that it's in, and leaving that can take several times as much, so the lowest doesn't show how mobile it is. It starts beside its cell's widest void, so the barriers to leaving that are probably higher than those between narrower places. Only the triplet's moves to other voids were aimed at, and at most sites only to those in which the molecule has at least 1.6 of its spin. That shuts out narrow voids, and any where it shares its spin with the film's O. A way counts if it keeps 1.4 at every minimum, though it may have less at a saddle. Splitting, or bonding to the film's O as a singlet, may be easier. A hop's barrier is r²SCAN's highest saddle over the start, with no zero-point energy or correction for images. Where it has several, those within 0.1 eV of that one were tested too, and some lower ones, as where its prefactor is large. Its rate adds the waiting time over any of them that lengthens the wait by a quarter or more in some method. An untested one may still be the slowest. A rate is along that one way, and counts no time in any minimum but the start. A hop's end may fall further. A single hop may be undone, so these aren't the activation energies of diffusion. Climbing-image nudged elastic bands (NEBs) ran towards the likeliest neighbouring minima. A saddle was sought at each hump, and any that converged was relaxed down both sides, until saddles, or NEBs with no hump, joined the two ends, or a few rounds had run. The lowest hops found are given, with each sort of end in turn. Rates are from harmonic transition-state theory with quantum modes and no thermal expansion, times Skodje and Truhlar's tunnelling factor for a parabolic barrier. A prefactor is one saddle's rate divided by exp(−barrier/kT), so it includes the zero-point energy, which the barrier leaves out. Every method's rate has r²SCAN's prefactor, in which any other mode within 15 cm⁻¹ of zero counts as 15. The modes are the whole cell's, at the lower cutoff. Structures and charges are r²SCAN's. A way that was still unjoined after a few rounds of NEBs was dropped, unless those put it under every joined hop, in which case more were run. In, Ga and Zn count as bonded to O, F or N within 2.65, 2.35 and 2.5 Å, and to Cl within 0.35 more. Two anions are bonded within 2.1 Å, or 2.3 with Cl. A metal's count of O leaves out an added O₂. Its bond to O is broken or made if it passes that length by 0.15 Å on both sides.", "film's_making": "The film is modelled by 7 cubic, periodic and stoichiometric cells of 153 atoms, with no surface and no hydrogen of their own. A learned potential cooled each from a melt, at 30 K/ps from 1,900 to 700 K, at no pressure. Most compositions were cooled more slowly, but those like this one then tend to crystallise. 3 more of this film's cells were dropped for beginning to crystallise. r²SCAN relaxed the cells to zero pressure, though a cube keeps a shear stress of about 1 GPa, and aged them: it put a vacancy (neutral, and +2) or a proton at each O, or a hydride beside each metal atom, relaxed, undid that and relaxed again, and kept any form that was over 0.04 eV lower with no O–O or metal–metal bond. A wider search can still find lower ones. A sputtered or ALD film isn't made so, and its structure may differ.", "known_errors": "At 14 sites of seven such defects in two compositions, r²SCAN's search was repeated with about twice the starts and paths. Two, of F and Cl in an O's place, found lower starts and hadn't ended. Of the others' 14 lowest barriers, eight stayed within 0.05 eV, and six fell, by 3 to 23%, so a lower hop is often missed. Converged again in cells four times as large, in r²SCAN at the lower cutoff, 13 barriers moved by 0.06 eV (root mean square; 4% of their mean), and one of them by about 20%. Another, which moves 26 atoms, didn't converge there. At the same structures, 94 r²SCAN barriers, none of them O₂'s, differed in VASP by 0.05 eV (root mean square; 4% of their mean), and the oxide ion's by 9%. Against the RPA at the same structures, 131 barriers of F, Cl, N₂ and the oxide ion differed by 8% in r²SCAN, 4% in HSE06, 5% in DD-PBE0 and 14% in HISS (root mean squares, over their mean of 1.3 eV). These defects' prefactors weren't tested, and nor was the harmonic approximation.", "lab_check": "We know of no measured barrier or rate that is surely this defect's, so these values are unchecked.", "cell": {"atoms": "In18 Zn54 O81", "side_Å": 12.46, "film's_density_g/cm³": 6.03}, "site": "cell 6, site 120, an O that was chosen beside its cell's widest void", "charges": [{"charge": "0", "start": {"it_is": "a triplet O₂ molecule", "bonds": ["O–O at 1.217 Å"], "its_anions": [{"atom": "O", "its_metals_(and_how_many_O_each_has)": "none", "Bader_charge_e": -0.11, "spin": 0.84}, {"atom": "O", "its_metals_(and_how_many_O_each_has)": "none", "Bader_charge_e": -0.09, "spin": 0.88}]}, "other_charges'_lowest_forms,_with_electrons_at_the_conduction_edge": {"−1": {"away_Å": 0.3, "over_this_start,_with_that_move_but_no_barrier_eV": {"r²SCAN": -0.02, "HSE06": -0.29, "DD-PBE0": -0.61, "HISS": -0.74, "HSE06, relaxed": -0.3}}, "−2": {"away_Å": 1.6, "over_this_start,_with_that_move_but_no_barrier_eV": {"r²SCAN": -0.19, "HSE06": -0.66, "DD-PBE0": -1.28, "HISS": -1.52, "HSE06, relaxed": -0.7}}}, "search": "12 relaxations at neighbouring places, 7 NEBs and 8 saddles, some of which may be the same", "hops": "None with a converged saddle, and its charge and spin kept all the way, was found within about 3.5 eV, which doesn't show that there is none.", "notes": ["In r²SCAN, HSE06, DD-PBE0, HISS and relaxed HSE06, another charge's lowest form lies under this one, so it may sooner change its charge in a film that has free electrons. Doing so in place may take more."]}], "note_on_the_runs": "A run of rough relaxations has up to four, with the time of all and the steps of the longest.", "run_times": ["rough r²SCAN relaxations of a search, in our DFT code, 3 runs (155 atoms): 774 to 1,916 s each on 8 vCPUs (AMD EPYC, Intel Xeon).", "rough r²SCAN bands, with their saddles and descents, in our DFT code, 7 runs (155 atoms): 1,829 to 16,267 s each on 8 vCPUs (AMD EPYC, Intel Xeon)."]}